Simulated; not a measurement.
{"formula": "AlTi2V2S8", "space_group": "Imm2", "property": "altermagnetism and spin splitting", "method": {"name": "r²SCAN", "program": "dft", "known_error": "Its classing of a given order agreed with a second analysis for all 137 antiferromagnets in our tests, so it is as sure as the calculated order and structure."}, "notes": ["The remaining notes are on the crystal's structure and ground state.", "r²SCAN can choose the wrong magnetic order, or give one to a crystal that really has none."], "caution": "The crystal's structure or ground state is in some doubt; see the notes after the results.", "structure": {"cell": {"a": 6.974, "b": 7.026, "c": 9.964}, "sites": [["Al", "2a", 0, 0, 0], ["Ti", "4d", 0, 0.2284, 0.3862], ["V", "4c", 0.2193, 0, 0.6069], ["S", "4c", 0.2437, 0, 0.3674], ["S", "4c", 0.2578, 0, 0.8594], ["S", "4d", 0, 0.2557, 0.6175], ["S", "4d", 0, 0.271, 0.1255]], "relaxed_in": "r²SCAN", "starting_structure": "a guess, made by putting other elements into another crystal's structure, and relaxing or resizing it with learned potentials"}, "values": {"is_altermagnet": false, "largest_spin_moment_within_a_sphere_μB": 1.75, "best_other_order_less_best_altermagnet_meV_per_magnetic_atom": -146}, "ground_state": {"method": "r²SCAN", "program": "dft", "energy_above_hull_meV_per_atom": 0, "magnetic_order": "antiferromagnetic"}, "notes_on_the_results": {"notes": ["In the calculated order, spins are parallel out to 3.91 Å, and opposed in all of the V–V pairs at 6.11 Å and in none at 6.97 Å. The real crystal's pattern can be another.", "It isn't an altermagnet, since a translation takes one spin's atoms to the other's, which makes the two spins' bands the same at every k-point. Of the orders that were searched, the best altermagnet lies 146 meV per V higher. That compares the best order of each sort on the structure and k-points of the search's rougher runs, and so leaves out what each gains by relaxing.", "The remaining notes are on the crystal's structure and ground state.", "Calculated moments can open a gap as narrow as this crystal's in one that is really a metal, as r²SCAN's do in TaSe₂, though a real gap may also be wider."]}}